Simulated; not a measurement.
{"formula": "FrKAu2", "space_group": "Amm2", "property": "Bader charges", "method": {"name": "r²SCAN, with Bader's analysis of the density", "program": "our DFT code", "known_error": "In our tests on over 100 crystals, our DFT code's and VASP's mean charges of an element differed by 0.01 e in the median, and by about 0.3 e at most, in perchlorates, where our DFT code's match a calculation with all the electrons."}, "notes": ["A Bader charge is not an oxidation state: in a salt it's usually smaller, and in an alloy it also counts how the atoms share the space.", "Our own script averages the atoms' charges, and gives any maximum of the density on a bond between two like atoms of a non-metal or metalloid to those atoms.", "The values leave out spin–orbit coupling.", "The remaining notes are on the crystal's structure and ground state.", "Nearly all the compounds of Fr from which the hull is built are copies of like elements' compounds, so a missing competing phase is likelier than usual.", "In an intermetallic compound, boride, carbide or silicide of a transition metal, the gap in r²SCAN can be too wide as well as too narrow.", "With spin–orbit coupling a gap in r²SCAN is usually too narrow, so it needn't be nearer the real one than the gap without."], "values": {"mean_charges_e": {"Fr": 0.72, "K": 0.8, "Au": -0.76}, "mean_basin_volumes_Å3": {"Fr": 44.6, "K": 24.5, "Au": 40.6}}, "structure": {"cell": {"a": 4.892, "b": 4.809, "c": 12.781}, "sites": [["Fr", "2a", 0, 0, 0], ["K", "2b", 0.5, 0, 0.2791], ["Au", "2a", 0, 0, 0.7152], ["Au", "2b", 0.5, 0, 0.5959]], "relaxed_in": "r²SCAN", "starting_structure": "a guess, made by putting other elements into another crystal's structure, with its cell estimated from like compounds, by learned potentials and a fit to DFT's volumes"}, "ground_state": {"method": "r²SCAN", "program": "our DFT code", "energy_above_hull_meV_per_atom": 31, "magnetic_order": "none"}, "run_times": {"this_property": ["Our DFT code, r²SCAN single point with Bader charges (4 atoms, 270 k-points): 25 s on 4 vCPUs (Intel Xeon)."]}}